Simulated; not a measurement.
{"property": "energy of a planar fault", "host": "Hf", "host_structure": "hcp", "fault": "coherent twin boundary on (1 0 -1 1)", "series": ["The coherent twin boundary on (1 0 -1 1) in hcp crystals", "Planar faults in hcp Hf"], "definition": "The energy is the excess over the perfect crystal, for each unit of the fault's area. The crystal is mirrored across the boundary.", "method": "r²SCAN, with plane waves and PAW, in a periodic cell of 28 atoms with no vacuum, and two boundaries in its 34 Å. The learned potential PET-MAD relaxed 32 shaken starts, of which 28 covered the two sides' translations, and 4 in cells doubled in the plane. r²SCAN relaxed the ideal structure, the potential's lowest and a shake of the best, with the atoms and the cell's third vector free. No atom was added or removed. The plane waves faded out smoothly about a cutoff of 330 eV, with Gaussian smearing of 0.2 eV, and energies are taken to zero width. It was relaxed on 13×7×2 (generalised) k-points, and its energy is on 25×14×3 (generalised). The DFT code's search for lower electronic states ran on each final structure, and included magnetic ones. PBEsol, RPBE and LDA repeated it as single points on r²SCAN's structures, at 300, 300 and 300 eV. The structures were scaled by 0.989 for PBEsol, 1.012 for RPBE and 0.977 for LDA, which brings the pure host to that functional's own volume. There is no spin–orbit coupling, and no vibration or temperature. Neighbours are listed out to 3.81 Å, or to 1.22 times the nearest one's distance if that is more.", "known_errors": "Boundaries of this sort haven't been checked against measurements. Cells half as long again moved 14 faults' energies by 1.2 mJ/m² (0.5%) on average, and at most by 9 (2.5%). A search with about three times the starts changed none of 19 boundaries drawn at random. A metal's expansion is an estimate, corrected by the finer mesh's stress and a guessed stiffness, and can differ by 0.05 Å from its relaxed structure's.", "fault_energy_mJ_per_m2": {"r2SCAN": 176, "PBEsol": 165, "RPBE": 169, "LDA": 155}, "agreement": "The methods agree on the sign. They span 21, or 13% of their mean size.", "at_the_fault_r2SCAN": {"energy_for_each_cell_of_the_plane_meV": 202.5, "area_of_that_cell_ang2": 18.41, "on_the_coarser_mesh_mJ_per_m2": 178, "expansion_along_the_normal_ang": 0.09, "nearest_inequivalent_atoms": [{"element": "Hf", "height_ang": -5.08, "neighbours_ang": "1 Hf at 3.103, 1 Hf at 3.113, 2 Hf at 3.135, 2 Hf at 3.140, 2 Hf at 3.199, 2 Hf at 3.206, 2 Hf at 3.215"}, {"element": "Hf", "height_ang": -4.71, "neighbours_ang": "1 Hf at 3.103, 1 Hf at 3.115, 2 Hf at 3.127, 2 Hf at 3.140, 2 Hf at 3.186, 4 Hf at 3.198"}, {"element": "Hf", "height_ang": -2.65, "neighbours_ang": "1 Hf at 2.970, 1 Hf at 3.065, 2 Hf at 3.127, 2 Hf at 3.172, 2 Hf at 3.199, 2 Hf at 3.206, 2 Hf at 3.380"}, {"element": "Hf", "height_ang": -2.28, "neighbours_ang": "1 Hf at 3.065, 3 Hf at 3.110, 2 Hf at 3.172, 2 Hf at 3.186, 2 Hf at 3.199, 2 Hf at 3.258"}, {"element": "Hf", "height_ang": 0.0, "neighbours_ang": "2 Hf at 2.970, 1 Hf at 3.062, 4 Hf at 3.109, 2 Hf at 3.134, 2 Hf at 3.199"}, {"element": "Hf", "height_ang": 0.0, "neighbours_ang": "1 Hf at 3.062, 2 Hf at 3.134, 2 Hf at 3.199, 4 Hf at 3.258, 4 Hf at 3.380"}]}, "starts_on_the_coarser_mesh_r2SCAN": [{"start": "the ideal structure", "atoms": 28, "energy_mJ_per_m2": 178, "sideways_move_from_the_ideal_ang": 0.01, "ended": "as the one given"}, {"start": "the potential's lowest", "atoms": 28, "energy_mJ_per_m2": 177, "sideways_move_from_the_ideal_ang": 2.69}, {"start": "a shake of the best", "atoms": 28, "energy_mJ_per_m2": 178, "sideways_move_from_the_ideal_ang": 0.01}], "perfect_crystal_r2SCAN": {"space_group": "P6_3/mmc (194)", "unstrained_cell_to_which_the_indices_refer": {"a_ang": 3.198, "b_ang": 3.198, "c_ang": 5.047, "alpha": 90.0, "beta": 90.0, "gamma": 120.0}, "bulk_modulus_at_fixed_shape_and_sites_GPa": 110, "atoms": [{"element": "Hf", "neighbours_ang": "6 Hf at 3.127, 6 Hf at 3.199"}]}, "structure_r2SCAN": {"space_group": "Cmcm (63)", "cell_ang": [[3.199, 0.0, 0.0], [1.599, 5.757, 0.0], [0.0, 0.0, 34.181]], "atoms_ang": ["Hf 1.599 4.664 0.942", "Hf 1.599 1.571 1.332", "Hf 3.199 3.318 3.385", "Hf 3.199 0.237 3.759", "Hf 1.599 1.968 5.815", "Hf 3.199 4.683 6.183", "Hf 1.599 3.307 8.466", "Hf 3.199 0.612 8.466", "Hf 3.199 4.683 10.749", "Hf 1.599 1.968 11.117", "Hf 3.199 0.237 13.173", "Hf 3.199 3.318 13.547", "Hf 1.599 1.571 15.600", "Hf 1.599 4.664 15.990", "Hf 3.199 2.907 18.032", "Hf 1.599 0.242 18.422", "Hf 1.599 4.252 20.476", "Hf 3.199 1.576 20.849", "Hf 3.199 5.602 22.905", "Hf 1.599 2.887 23.273", "Hf 3.199 1.201 25.556", "Hf 3.199 4.263 25.556", "Hf 1.599 2.887 27.839", "Hf 3.199 5.602 28.207", "Hf 3.199 1.576 30.263", "Hf 1.599 4.252 30.637", "Hf 1.599 0.242 32.690", "Hf 3.199 2.907 33.080"]}, "run_times": ["r²SCAN relaxation of the perfect crystal, in the DFT code (2 atoms): 20 s on 8 vCPUs (AMD EPYC).", "a search of a boundary's structures on the learned potential PET-MAD (28 atoms): 37 s on 16 vCPUs (AMD EPYC).", "r²SCAN relaxation of a fault, with single points of it and of the perfect crystal, in the DFT code (28 atoms): 3,934 s on 16 vCPUs (Intel Xeon).", "PBEsol search for the perfect crystal's volume, in the DFT code (2 atoms): 12 s on 8 vCPUs (Intel Xeon).", "PBEsol single points on r²SCAN's structures, in the DFT code (28 atoms): 1,049 s on 16 vCPUs (Intel Xeon).", "RPBE search for the perfect crystal's volume, in the DFT code (2 atoms): 15 s on 8 vCPUs (Intel Xeon).", "RPBE single points on r²SCAN's structures, in the DFT code (28 atoms): 1,224 s on 16 vCPUs (Intel Xeon).", "LDA search for the perfect crystal's volume, in the DFT code (2 atoms): 11 s on 8 vCPUs (Intel Xeon).", "LDA single points on r²SCAN's structures, in the DFT code (28 atoms): 886 s on 16 vCPUs (Intel Xeon)."]}